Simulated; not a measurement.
{"title": "Diffusion of Li through orthorhombic MoN, as an interstitial", "series": ["Guests in orthorhombic MoN, between the sites", "Li in conducting nitrides, between the sites"], "method": "Plane-wave PAW DFT in our DFT code, in a neutral periodic cell of the ideal crystal, of fixed size, at 0 K, with no zero-point energy or spin–orbit coupling. The learned potential PET-OMat-S 1.0 proposed starting structures, and gives none of the values. r²SCAN relaxed them with quicker settings: a 2×2×2 k-mesh, a smearing of 0.2 eV, coarser grids, larger cores for a host's late metals, and plane waves that fade out around 390 eV. r²SCAN's energies are single points at those structures, on a 7×7×6 mesh (interpolated from a coarser one) with that cutoff at 510 eV and a search for lower electronic and magnetic states, and are extrapolated from a smearing of 0.1 eV to none. PBEsol, RPBE and optB86b-vdW gave single points on the coarse mesh, with spin only where r²SCAN has moments and with those structures stretched to each one's own lattice, and take r²SCAN's correction for the mesh.", "search": "The potential found 15 forms and tried 114 paths between them. r²SCAN then made 18 relaxations, screened the saddles that could matter by single points, and made 10 climbing-image elastic bands, from bent starts. No saddle's vibrations were calculated. The search lets the guest push out a host atom that stays near, but adds no other defect to the ideal crystal. This is diffusion through the perfect lattice, while in a real film grain boundaries are often much faster.", "definitions": "The migration barrier is the highest saddle of the lowest path found on which the guest can travel without end, over the defect's lowest form. The highest saddle over the guest's own element is the solution energy plus the barrier. The guest comes from body-centred cubic Li. A relaxation volume is by how much the defect would swell the crystal at a fixed shape (which the bulk modulus also assumes), and directions are on the conventional cell's three axes.", "known_errors": "Interstitials' barriers in compounds haven't been checked against measurements. In tests, a final mesh 1.6 times as dense moved 9 barriers by 0.01 eV on average (0.4% of their size, and 0.03 eV at most), and 21 vacancies' formation energies by 0.03 eV on average (1.4% of their size, and 0.13 eV at most). Cells of twice the size moved 14 barriers by 0.09 eV on average (3.0% of their size, and 0.39 eV at most), and 12 vacancies' formation energies by 0.07 eV on average (2.3% of their size, and 0.29 eV at most). VASP in our DFT code's place moved 7 barriers by 0.01 eV on average (0.3% of their size, and 0.02 eV at most), and 4 vacancies' formation energies by 0.01 eV on average (0.3% of their size, and 0.02 eV at most). The search can miss a lower path or form. Of 53 routes that a test searched again, twice as hard and with other potentials, 4 ended with a saddle or a resting form over 0.1 eV lower, and 2 with one that much higher, by up to 23% of the barrier. ", "doubts": ["Some of these results are doubtful; see the notes after them."], "host": {"name": "orthorhombic MoN", "structure": "MnP type, a distortion of the NiAs stacking, as a model of the hexagonal δ phase, which is unstable at 0 K in r²SCAN", "space_group": "Pnma (62)", "r²SCAN lattice constants, Å": [5.619, 2.854, 5.016], "r²SCAN bulk modulus, GPa": 355, "supercell": "96 sites, at least 10.24 Å from their images", "formation energy, eV per atom": {"r²SCAN": -0.51, "PBEsol": -0.61, "RPBE": -0.22, "optB86b-vdW": -0.59}, "r²SCAN mean Bader charges, e": {"Mo": 1.48, "N": -1.48}, "r²SCAN chemical potentials, in eV from the pure elements'": {"Mo-rich": {"Mo": 0.0, "N": -1.03}, "N-rich": {"Mo": -1.03, "N": 0.0}}}, "values": {"migration barrier, eV": {"r²SCAN": 2.69, "PBEsol": 2.99, "RPBE": 2.6, "optB86b-vdW": 2.84}, "solution energy, eV": {"r²SCAN": 2.44, "PBEsol": 2.65, "RPBE": 2.61, "optB86b-vdW": 2.55}, "highest saddle over the guest's own element, eV": {"r²SCAN": 5.12, "PBEsol": 5.64, "RPBE": 5.21, "optB86b-vdW": 5.39}, "directions": "That barrier is for travel along [0 1 0] or any equivalent.", "migration barrier in all three dimensions (an upper bound), eV": {"r²SCAN": 3.66, "PBEsol": 3.48, "RPBE": 3.26, "optB86b-vdW": 3.44}, "agreement": "r²SCAN, PBEsol, RPBE and optB86b-vdW put the migration barrier from 2.60 to 2.99 eV, a spread of 14% of r²SCAN's value."}, "rates": {"about": "Each is log₁₀ of a rate in s⁻¹, as ν exp(−E/kT) with that functional's energy. ν is 15 THz, the frequency in a sine-shaped well of the limiting hop's r²SCAN height, length and mass. That leaves out the entropy and the number of equivalent hops, which can add two or more decades, and an error of 0.1 eV is 0.75 decades at 400 °C.", "one interstitial's passages over the highest saddle": {"100 °C": {"r²SCAN": -23.1, "PBEsol": -27.2, "RPBE": -21.9, "optB86b-vdW": -25.2}, "400 °C": {"r²SCAN": -7.0, "PBEsol": -9.2, "RPBE": -6.3, "optB86b-vdW": -8.1}, "800 °C": {"r²SCAN": 0.5, "PBEsol": -0.9, "RPBE": 1.0, "optB86b-vdW": -0.2}}}, "the lowest form, in r²SCAN": {"form": "The guest lies off the sites, 1.64 Å from the nearest.", "guest's nearest atoms' distances, Å": {"N": [1.74, 1.74, 1.75], "Mo": [2.25]}, "guest's Bader charge, e": 0.78, "guest's Bader volume, Å³": 1.9, "guest's moment, μB": 0.0, "relaxation volume, Å³": 6.6, "atoms around the guest (x y z from it, Å)": "N -0.26 -0.02 1.72; N -0.06 -1.53 -0.83; N -0.10 1.50 -0.89; Mo 1.26 1.57 1.01; Mo -1.62 -0.06 -1.60; Mo 1.27 -1.58 1.03; Mo 1.26 -0.06 -1.91; Mo -1.63 1.53 0.71; Mo -1.62 -1.56 0.72; N 2.47 -0.01 -0.01; N -3.04 -0.02 -0.02; N -0.27 2.84 1.73; N -0.27 -2.88 1.72; N -0.24 -0.03 -3.40; Mo 1.25 0.03 3.21"}, "the highest saddle, in r²SCAN": {"on a hop in which": "the guest moves 2.95 Å", "guest's nearest atoms' distances, Å": {"N": [1.73, 1.73], "Mo": [1.97, 1.97]}, "guest's Bader charge, e": 0.8, "guest's Bader volume, Å³": 2.1, "guest's moment, μB": 0.0, "relaxation volume, Å³": 10.6, "atoms around the guest (x y z from it, Å)": "N 1.45 0.77 0.56; N -1.45 -0.77 -0.56; Mo 0.00 0.93 -1.73; Mo 0.00 -0.93 1.73; N 1.26 -2.12 0.40; N -1.26 2.12 -0.40; N -1.41 0.68 2.10; N 1.41 -0.68 -2.10; Mo 0.01 2.22 1.41; Mo -0.01 -2.22 -1.41; Mo -2.82 -0.66 1.09; Mo 2.82 0.67 -1.09; Mo 2.81 -0.78 1.14; Mo -2.81 0.78 -1.15; N -1.56 -2.18 2.14; N 1.56 2.18 -2.15; N 1.54 -0.76 3.03; N -1.54 0.76 -3.03"}, "path": {"about": "Energies here are r²SCAN's with the quicker settings, over form A, which is the lowest with the final ones. These hops can be repeated without end, and each round advances the guest by 1.43 Å along [0 1 0] on average.", "forms": {"A": {"energy, eV": 0.0, "form": "The guest lies off the sites, 1.64 Å from the nearest."}}, "hops": [{"from": "A", "to": "A", "in which": "the guest moves 2.95 Å", "top, eV": 2.66}]}, "notes_on_the_results": {"doubts": ["With the quicker settings the perfect supercell distorts by itself, and gains 0.07 eV. Its defects may distort it differently, so their energies are uncertain by about that much."]}, "run_times": ["r²SCAN relaxation of the perfect supercell, in our DFT code (96 atoms): 48 s on 16 vCPUs (AMD EPYC).", "r²SCAN single points at the full cutoff, on the fine mesh with a search for lower electronic states, and on the coarse mesh, in our DFT code, 4 runs (96 to 97 atoms): 607 to 2,574 s each on 16 vCPUs (AMD EPYC, Intel Xeon).", "single points in PBEsol, RPBE, optB86b-vdW, in our DFT code, 2 runs (96 to 97 atoms): 63 to 327 s each on 8 vCPUs (AMD EPYC).", "relaxations of a reference crystal or molecule in each functional, in our DFT code, 8 runs (1 to 8 atoms): 4 to 66 s each on 8 vCPUs (AMD EPYC).", "a search for forms and paths with the learned potential PET-OMat-S 1.0, which only proposes structures (97 atoms): 6,532 s on 8 vCPUs (AMD EPYC).", "a stretch of the search for the lowest path, which is many r²SCAN relaxations and elastic bands, in our DFT code, 3 runs (97 atoms): 86 to 2,973 s each on 16 vCPUs (Intel Xeon)."]}